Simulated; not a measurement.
{"material": "P-3m1 Sb₂Te(0001) on Pm-3m RbCaF₃(100)", "family": "metals on semiconductors and insulators", "design": {"substrate": "RbCaF3", "film": "Sb2Te", "fit": 1}, "method": "One abrupt interface between two stoichiometric slabs in vacuum, at 0 K, with the film strained to the substrate. Indices are on the axes of each space group's standard setting. Each crystal was relaxed beforehand in r²SCAN+rVV10 in VASP. The learned potential PET-MAD ranked its faces and endings, and with D3 chose the arrangement, and but for magnetic metals and some other magnets set the film's thinning and inner displacements and each slab's far face, which DFT holds as they are. r²SCAN+rVV10 in our DFT code (PAW, 480 eV, dipole correction) relaxed up to 6 Å on each side of the interface, and the same atoms of each slab alone, for up to three pairs of endings. The values are those of the pair with the highest work of separation less the cost of its two cuts, which is the potential's less what the bare slabs gain in DFT. Band edges are those of the unstrained bulk crystals in HSE06, plus any spin–orbit shift from r²SCAN in VASP, lined up by the atoms' potentials in each slab's middle, and followed to the interface along any field there.", "check_against_measurements": {"summary": "The barriers were compared with published measurements on 249 pairs, whatever face was measured and with a pair's two barriers related by its measured gap, and were 0.45 eV off for electrons and 0.53 for holes (root mean square), with the largest misses on wide gaps. Their differences between two substrates under one metal beat predicting none, though for electrons only narrowly without the gaps of over 5 eV, but those between two metals on one substrate didn't: they were 0.44 eV off against 0.38, though 70% of those measured at 0.2 eV or more had the right sign. The works were compared with those of 62 pairs, mostly from liquid drops on ceramics or glass and then raised by 28% (the median by which the solid metals' calculated surface energies exceed their liquids' measured surface tensions), and were 0.76 J/m² too high on average, most of all on nitrides, SiC and diamond, and their differences were worse than predicting none (1.04 against 0.54 J/m²). The dipole is unchecked. Where two metals' barriers were calculated to differ by 0.65 eV or more, the measured difference was typically a third of that, so a ranking of metals is the calculation's, and may not hold in real contacts. The 25 electron barriers that were calculated at 0.6 eV or less, with 1.5 eV or more for holes, were 0.5 eV too low on average. About a fifth of the library was added after this comparison: most of its magnets, ordered alloys and semimetals, every crystal of over 24 atoms, and those with Pr, Nd or a noble gas. Eleven electron barriers with those metals, seven of them Cr's, were then 0.77 eV off, or 0.43 without Cr on BN, which was 2.2 eV too low. Three more were stopped unfinished.", "properties": {"electron barrier": {"bar": "missed, with an error in a change of substrate of 0.63 eV, against a bar of 0.40 and 1.31 for predicting no change", "least_change_taken_as_resolved": "0.65 eV"}, "hole barrier": {"bar": "missed, with an error in a change of substrate of 0.80 eV, against a bar of 0.40 and 1.71 for predicting no change", "least_change_taken_as_resolved": "0.8 eV"}}, "failed": {"a barrier's change between two metals on one substrate": "an error of 0.44 eV, against a bar of 0.40 and 0.38 for predicting no change", "work of separation": "an error in a change of 1.04 J/m², against a bar of 0.45 and 0.54 for predicting no change"}}, "known_limit": "Against measurements of liquid metals on crystals with a gap, this method's works of separation did worse than predicting no change. They are those of ideal, clean faces, and can be many times the measured ones, above all on diamond, SiC and nitrides.", "warnings": ["Nothing tests how far the two crystals would react in time, or whether this interface could be grown. Other faces, endings or oxygen contents can give very different values."], "caution": "Some of these results are doubtful; see the notes after them.", "substrate": {"formula": "RbCaF3", "space_group": "Pm-3m", "lattice_lengths_A": [4.438, 4.438, 4.438], "face": "(100)", "cells_in_the_ending": 1, "outer_planes_before_relaxing": "CaF₂, RbF at 2.2 Å", "on_the_relaxed_bare_face": "each element's outermost atom lies at a depth of 0.0 Å for F, 0.0 Å for Ca and 2.1 Å for Rb", "hse06_gap_eV": 8.72, "r2scan_rvv10_gap_without_spin_orbit_coupling_eV": 7.38, "spin_orbit_coupling_included": true, "bare_ionisation_energy_eV": 8.13, "bare_electron_affinity_eV": -0.58}, "film": {"formula": "Sb2Te", "space_group": "P-3m1", "lattice_lengths_A": [4.316, 4.316, 17.768], "face": "(0001)", "cells_in_the_ending": 1, "outer_planes_before_relaxing": "Te, Sb at 1.7 Å", "on_the_relaxed_bare_face": "each element's outermost atom lies at a depth of 0.0 Å for Te and 1.7 Å for Sb", "note": "The lattice lengths are the unstrained crystal's, and the bare levels the strained film's.", "bare_work_function_eV": 4.56}, "fit": "6 cells of Sb₂Te(0001) on 5 of RbCaF₃(100), with [11-20] along [010], in 98.5 Å² and 179 atoms; the film is strained by +2.8% and −1.1% in the plane and −1.0% along its normal", "values": {"electron_barrier_eV": 5.01, "hole_barrier_eV": 3.7, "work_of_separation_J_per_m2": 0.22, "shortest_distance_across_A": 3.41, "interface_dipole_eV": 0.13}, "standard_errors": {"electron_barrier_eV": 0.18, "hole_barrier_eV": 0.18, "interface_dipole_eV": 0.13, "shortest_distance_across_A": 0.01}, "definitions": {"electron_barrier_eV": "The substrate's conduction edge less the Fermi level.", "hole_barrier_eV": "The Fermi level less the substrate's valence edge.", "work_of_separation_J_per_m2": "The energy to part the interface into two relaxed slabs, with the film still strained.", "shortest_distance_across_A": "The shortest distance between an atom of the substrate and one of the film.", "interface_dipole_eV": "How far joining raises the film's levels against the substrate's, from where a common vacuum level puts them.", "standard_errors": "Rough allowances for tied endings, a field in a slab, charge in r²SCAN's bands or a semimetal's gap on the k-mesh. They aren't statistical, and leave out the method's own error."}, "search": ["the learned potential PET-MAD, with D3's dispersion, relaxed 32 placings of 4 pairs of endings, and has a work of separation of 0.28 J/m² for this one", "RbCaF₃ ends, before relaxing and in one cell of its face, in CaF₂, RbF at 2.2 Å", "Sb₂Te ends, before relaxing and in one cell of its face, in Te, Sb at 1.7 Å"], "other_endings": ["in the same DFT with Sb₂Te ending in Sb, Sb at 1.5 Å, which ranks 0.01 J/m² behind: electron barrier 4.65 eV, hole barrier 4.07 eV, dipole +0.39 eV and work of separation 0.22 J/m², with a bare work function of 4.45 eV for Sb₂Te and Sb–F nearest across (its joined cell's furthest atom, of F, moved 0.17 Å)", "in the same DFT with RbCaF₃ ending in RbF, CaF₂ at 2.2 Å and Sb₂Te ending in Sb, Sb at 1.5 Å, which ranks 0.05 J/m² behind: electron barrier 4.21 eV, hole barrier 4.51 eV, dipole +0.44 eV and work of separation 0.18 J/m², with a bare ionisation energy of 8.52 eV for RbCaF₃, a bare work function of 4.45 eV for Sb₂Te and Sb–F nearest across (its joined cell's furthest atom, of Rb, moved 0.34 Å)", "another pair of endings ties with the first, in this ranking or in the potential's alone, so its values could have come first"], "bonding": "shortest distance across 3.41 Å (Te–Ca, the film's atom first); contacts within 1.17 times their covalent radii and 0.7 Å of both atoms' shortest: Te–Ca 5.1 per nm² at 3.41–3.64 Å", "structure": {"cell_A": [[4.438, 0.0, 0.0], [0.0, 22.188, 0.0], [0.0, 0.0, 51.2]], "symbols": "Rb F Ca F F Rb F Ca F F Rb F Ca F F Rb F Ca F F Rb F Ca F F Rb F Ca F F Rb F Ca F F Rb F Ca F F Rb F Ca F F Rb F Ca F F Rb F Ca F F Rb F Ca F F Rb F Ca F F Rb F Ca F F Rb F Ca F F Rb F Ca F F Rb F Ca F F Rb F Ca F F Rb F Ca F F Rb F Ca F F Rb F Ca F F Rb F Ca F F Rb F Ca F F Rb F Ca F F Rb F Ca F F Sb Sb Sb Sb Te Sb Te Sb Te Sb Sb Sb Sb Te Sb Te Sb Te Sb Sb Sb Sb Te Sb Te Sb Te Sb Sb Sb Sb Te Sb Te Sb Te Sb Sb Sb Sb Te Sb Te Sb Te Sb Sb Sb Sb Te Sb Te Sb Te", "substrate_atoms": 125, "positions_from_the_learned_potential_A": [[4.44, 22.19, 6.75], [2.22, 2.22, 6.53], [2.21, 2.22, 8.74], [4.43, 2.21, 8.77], [2.21, 22.19, 8.77], [4.43, 22.18, 11.0], [2.22, 2.22, 10.97], [2.22, 2.22, 13.18], [0.0, 2.22, 13.18], [2.22, 0.0, 13.18], [0.0, 0.0, 15.4], [2.22, 2.22, 15.4], [2.22, 2.22, 17.62], [0.0, 2.22, 17.62], [2.22, 0.0, 17.62], [0.0, 0.0, 19.84], [2.22, 2.22, 19.84], [2.22, 2.22, 22.06], [0.0, 2.22, 22.06], [2.22, 0.0, 22.06], [0.0, 0.0, 24.33], [2.21, 2.25, 24.29], [2.2, 2.22, 26.46], [4.42, 2.22, 26.46], [2.25, 22.19, 26.33], [4.44, 4.44, 6.75], [2.22, 6.66, 6.53], [2.21, 6.65, 8.74], [4.43, 6.65, 8.77], [2.21, 4.44, 8.77], [4.43, 4.43, 11.0], [2.22, 6.66, 10.97], [2.22, 6.66, 13.18], [0.0, 6.66, 13.18], [2.22, 4.44, 13.18], [0.0, 4.44, 15.4], [2.22, 6.66, 15.4], [2.22, 6.66, 17.62], [0.0, 6.66, 17.62], [2.22, 4.44, 17.62], [0.0, 4.44, 19.84], [2.22, 6.66, 19.84], [2.22, 6.66, 22.06], [0.0, 6.66, 22.06], [2.22, 4.44, 22.06], [4.41, 4.45, 24.34], [2.2, 6.64, 24.29], [2.19, 6.66, 26.46], [4.41, 6.65, 26.43], [2.17, 4.44, 26.44], [4.44, 8.87, 6.75], [2.22, 11.1, 6.53], [2.21, 11.09, 8.74], [4.43, 11.09, 8.77], [2.21, 8.88, 8.77], [4.43, 8.87, 11.0], [2.22, 11.1, 10.97], [2.22, 11.09, 13.18], [0.0, 11.09, 13.18], [2.22, 8.88, 13.18], [0.0, 8.88, 15.4], [2.22, 11.09, 15.4], [2.22, 11.09, 17.62], [0.0, 11.09, 17.62], [2.22, 8.88, 17.62], [0.0, 8.88, 19.84], [2.22, 11.09, 19.84], [2.22, 11.09, 22.06], [0.0, 11.09, 22.06], [2.22, 8.88, 22.06], [0.01, 8.88, 24.34], [2.25, 11.12, 24.27], [2.26, 11.1, 26.44], [0.04, 11.07, 26.37], [2.24, 8.88, 26.37], [4.44, 13.31, 6.75], [2.22, 15.54, 6.53], [2.21, 15.53, 8.74], [4.43, 15.53, 8.77], [2.21, 13.31, 8.77], [4.43, 13.31, 11.0], [2.22, 15.53, 10.97], [2.22, 15.53, 13.18], [0.0, 15.53, 13.18], [2.22, 13.31, 13.18], [0.0, 13.31, 15.4], [2.22, 15.53, 15.4], [2.22, 15.53, 17.62], [0.0, 15.53, 17.62], [2.22, 13.31, 17.62], [0.0, 13.31, 19.84], [2.22, 15.53, 19.84], [2.22, 15.53, 22.06], [0.0, 15.53, 22.06], [2.22, 13.31, 22.06], [0.01, 13.32, 24.33], [2.2, 15.53, 24.27], [2.2, 15.53, 26.44], [4.42, 15.53, 26.36], [2.22, 13.31, 26.43], [4.44, 17.75, 6.75], [2.22, 19.97, 6.53], [2.21, 19.97, 8.74], [4.43, 19.96, 8.77], [2.21, 17.75, 8.77], [4.43, 17.75, 11.0], [2.22, 19.97, 10.97], [2.22, 19.97, 13.18], [0.0, 19.97, 13.18], [2.22, 17.75, 13.18], [0.0, 17.75, 15.4], [2.22, 19.97, 15.4], [2.22, 19.97, 17.62], [0.0, 19.97, 17.62], [2.22, 17.75, 17.62], [0.0, 17.75, 19.84], [2.22, 19.97, 19.84], [2.22, 19.97, 22.06], [0.0, 19.97, 22.06], [2.22, 17.75, 22.06], [0.01, 17.75, 24.33], [2.25, 19.94, 24.27], [2.26, 19.96, 26.44], [0.04, 20.0, 26.41], [2.22, 17.75, 26.42], [1.26, 20.64, 44.67], [1.26, 18.15, 43.17], [3.48, 19.34, 40.88], [1.26, 20.54, 39.39], [1.26, 18.11, 36.86], [3.48, 19.33, 35.19], [1.27, 20.52, 33.28], [1.33, 18.02, 31.35], [3.43, 19.22, 29.68], [3.48, 16.94, 44.67], [3.48, 14.45, 43.17], [1.26, 15.64, 40.88], [3.48, 16.84, 39.39], [3.48, 14.41, 36.86], [1.26, 15.63, 35.19], [3.45, 16.81, 33.27], [3.43, 14.29, 31.35], [1.29, 15.51, 29.73], [1.26, 13.24, 44.67], [1.26, 10.75, 43.17], [3.48, 11.94, 40.88], [1.26, 13.14, 39.39], [1.26, 10.72, 36.86], [3.48, 11.94, 35.19], [1.28, 13.09, 33.27], [1.29, 10.59, 31.35], [3.45, 11.8, 29.7], [3.48, 9.55, 44.67], [3.48, 7.05, 43.17], [1.26, 8.24, 40.88], [3.48, 9.45, 39.39], [3.48, 7.02, 36.86], [1.26, 8.24, 35.19], [3.47, 9.41, 33.29], [3.48, 6.88, 31.34], [1.26, 8.07, 29.7], [1.26, 5.85, 44.67], [1.26, 3.35, 43.17], [3.48, 4.55, 40.88], [1.26, 5.75, 39.39], [1.26, 3.32, 36.86], [3.48, 4.54, 35.19], [1.26, 5.72, 33.31], [1.29, 3.23, 31.34], [3.51, 4.4, 29.67], [3.48, 2.15, 44.67], [3.48, 21.84, 43.17], [1.26, 0.85, 40.88], [3.48, 2.05, 39.39], [3.48, 21.81, 36.86], [1.26, 0.84, 35.19], [3.49, 2.02, 33.29], [3.43, 21.72, 31.33], [1.27, 0.75, 29.67]], "relaxed_positions_A": [[4.44, 22.19, 6.75], [2.22, 2.22, 6.53], [2.21, 2.22, 8.74], [4.43, 2.21, 8.77], [2.21, 22.19, 8.77], [4.43, 22.18, 11.0], [2.22, 2.22, 10.97], [2.22, 2.22, 13.18], [0.0, 2.22, 13.18], [2.22, 0.0, 13.18], [0.0, 0.0, 15.4], [2.22, 2.22, 15.4], [2.22, 2.22, 17.62], [0.0, 2.22, 17.62], [2.22, 0.0, 17.62], [0.0, 0.0, 19.84], [2.22, 2.22, 19.84], [2.22, 2.22, 22.06], [0.0, 2.22, 22.06], [2.22, 0.0, 22.06], [0.0, -0.01, 24.31], [2.21, 2.24, 24.29], [2.21, 2.22, 26.45], [4.43, 2.23, 26.5], [2.23, 22.19, 26.36], [4.44, 4.44, 6.75], [2.22, 6.66, 6.53], [2.21, 6.65, 8.74], [4.43, 6.65, 8.77], [2.21, 4.44, 8.77], [4.43, 4.43, 11.0], [2.22, 6.66, 10.97], [2.22, 6.66, 13.18], [0.0, 6.66, 13.18], [2.22, 4.44, 13.18], [0.0, 4.44, 15.4], [2.22, 6.66, 15.4], [2.22, 6.66, 17.62], [0.0, 6.66, 17.62], [2.22, 4.44, 17.62], [0.0, 4.44, 19.84], [2.22, 6.66, 19.84], [2.22, 6.66, 22.06], [0.0, 6.66, 22.06], [2.22, 4.44, 22.06], [4.43, 4.44, 24.31], [2.21, 6.64, 24.28], [2.21, 6.66, 26.45], [4.43, 6.65, 26.48], [2.19, 4.44, 26.42], [4.44, 8.87, 6.75], [2.22, 11.1, 6.53], [2.21, 11.09, 8.74], [4.43, 11.09, 8.77], [2.21, 8.88, 8.77], [4.43, 8.87, 11.0], [2.22, 11.1, 10.97], [2.22, 11.09, 13.18], [0.0, 11.09, 13.18], [2.22, 8.88, 13.18], [0.0, 8.88, 15.4], [2.22, 11.09, 15.4], [2.22, 11.09, 17.62], [0.0, 11.09, 17.62], [2.22, 8.88, 17.62], [0.0, 8.88, 19.84], [2.22, 11.09, 19.84], [2.22, 11.09, 22.06], [0.0, 11.09, 22.06], [2.22, 8.88, 22.06], [0.0, 8.88, 24.31], [2.23, 11.11, 24.27], [2.23, 11.1, 26.43], [0.02, 11.07, 26.4], [2.24, 8.88, 26.38], [4.44, 13.31, 6.75], [2.22, 15.54, 6.53], [2.21, 15.53, 8.74], [4.43, 15.53, 8.77], [2.21, 13.31, 8.77], [4.43, 13.31, 11.0], [2.22, 15.53, 10.97], [2.22, 15.53, 13.18], [0.0, 15.53, 13.18], [2.22, 13.31, 13.18], [0.0, 13.31, 15.4], [2.22, 15.53, 15.4], [2.22, 15.53, 17.62], [0.0, 15.53, 17.62], [2.22, 13.31, 17.62], [0.0, 13.31, 19.84], [2.22, 15.53, 19.84], [2.22, 15.53, 22.06], [0.0, 15.53, 22.06], [2.22, 13.31, 22.06], [0.01, 13.32, 24.3], [2.22, 15.53, 24.27], [2.23, 15.53, 26.43], [4.44, 15.53, 26.37], [2.22, 13.31, 26.44], [4.44, 17.75, 6.75], [2.22, 19.97, 6.53], [2.21, 19.97, 8.74], [4.43, 19.96, 8.77], [2.21, 17.75, 8.77], [4.43, 17.75, 11.0], [2.22, 19.97, 10.97], [2.22, 19.97, 13.18], [0.0, 19.97, 13.18], [2.22, 17.75, 13.18], [0.0, 17.75, 15.4], [2.22, 19.97, 15.4], [2.22, 19.97, 17.62], [0.0, 19.97, 17.62], [2.22, 17.75, 17.62], [0.0, 17.75, 19.84], [2.22, 19.97, 19.84], [2.22, 19.97, 22.06], [0.0, 19.97, 22.06], [2.22, 17.75, 22.06], [0.01, 17.75, 24.3], [2.23, 19.94, 24.27], [2.23, 19.97, 26.44], [0.02, 20.0, 26.42], [2.22, 17.75, 26.44], [1.26, 20.64, 44.68], [1.26, 18.15, 43.18], [3.48, 19.34, 40.89], [1.26, 20.54, 39.4], [1.26, 18.11, 36.88], [3.47, 19.33, 35.2], [1.27, 20.52, 33.25], [1.33, 18.01, 31.33], [3.46, 19.21, 29.66], [3.48, 16.94, 44.68], [3.48, 14.45, 43.18], [1.26, 15.64, 40.89], [3.47, 16.84, 39.4], [3.48, 14.41, 36.88], [1.25, 15.63, 35.2], [3.46, 16.81, 33.25], [3.41, 14.28, 31.34], [1.26, 15.51, 29.7], [1.26, 13.24, 44.68], [1.26, 10.75, 43.18], [3.48, 11.94, 40.89], [1.26, 13.14, 39.4], [1.26, 10.72, 36.88], [3.47, 11.93, 35.2], [1.27, 13.1, 33.26], [1.3, 10.58, 31.32], [3.47, 11.81, 29.67], [3.48, 9.55, 44.68], [3.48, 7.05, 43.18], [1.26, 8.24, 40.89], [3.47, 9.44, 39.4], [3.48, 7.02, 36.88], [1.25, 8.24, 35.2], [3.47, 9.41, 33.26], [3.47, 6.88, 31.3], [1.25, 8.1, 29.64], [1.26, 5.85, 44.68], [1.26, 3.35, 43.18], [3.48, 4.54, 40.89], [1.26, 5.75, 39.4], [1.26, 3.32, 36.88], [3.47, 4.54, 35.2], [1.25, 5.72, 33.26], [1.27, 3.21, 31.29], [3.49, 4.41, 29.61], [3.48, 2.15, 44.68], [3.48, 21.84, 43.18], [1.26, 0.85, 40.89], [3.47, 2.05, 39.4], [3.48, 21.81, 36.88], [1.25, 0.84, 35.2], [3.48, 2.03, 33.26], [3.42, 21.7, 31.3], [1.26, 0.72, 29.63]], "largest_force_eV_per_A": 0.041}, "notes_on_the_results": {"warnings": ["Sb₂Te has few states at its Fermi level, which its faces, strain or doping can therefore move, and it's calculated without spin–orbit coupling."]}, "run_times": ["structure search with the learned potential PET-MAD and D3 (179 atoms): 410 s on 16 vCPUs (AMD EPYC).", "r²SCAN+rVV10 potentials and edges of a bulk crystal in our DFT code (5 atoms): 3 s on 16 vCPUs (AMD EPYC).", "HSE06 band edges of a bulk crystal in our DFT code (5 atoms): 7 s on 16 vCPUs (Intel Xeon).", "r²SCAN+rVV10 relaxation of a slab in our DFT code, 7 runs (54 to 179 atoms): 94 to 1,908 s each on 16 vCPUs (AMD EPYC, Intel Xeon).", "r²SCAN+rVV10 single point of a slab in our DFT code, 3 runs (179 atoms): 432 to 848 s each on 60 vCPUs (AMD EPYC, Intel Xeon).", "r²SCAN+rVV10 single point of a slab in our DFT code, 4 runs (54 to 125 atoms): 99 to 449 s each on 16 vCPUs (AMD EPYC, Intel Xeon)."]}